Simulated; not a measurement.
{"material": "Fm-3m ThGe(100) on P6₃mc CdS(10-10)", "family": "metals on semiconductors and insulators", "design": {"substrate": "CdS", "film": "ThGe", "fit": 1}, "method": "One abrupt interface between two stoichiometric slabs in vacuum, at 0 K, with the film strained to the substrate. Indices are on the axes of each space group's standard setting. Each crystal was relaxed beforehand in r²SCAN+rVV10 in VASP. The learned potential PET-MAD ranked its faces and endings, and with D3 chose the arrangement, and but for magnetic metals and some other magnets set the film's thinning and inner displacements and each slab's far face, which DFT holds as they are. r²SCAN+rVV10 in our DFT code (PAW, 480 eV, dipole correction) relaxed up to 6 Å on each side of the interface, and the same atoms of each slab alone, for up to three pairs of endings. The values are those of the pair with the highest work of separation less the cost of its two cuts, which is the potential's less what the bare slabs gain in DFT. Band edges are those of the unstrained bulk crystals in HSE06, plus any spin–orbit shift from r²SCAN in VASP, lined up by the atoms' potentials in each slab's middle, and followed to the interface along any field there.", "check_against_measurements": {"summary": "The barriers were compared with published measurements on 249 pairs, whatever face was measured and with a pair's two barriers related by its measured gap, and were 0.45 eV off for electrons and 0.53 for holes (root mean square), with the largest misses on wide gaps. Their differences between two substrates under one metal beat predicting none, though for electrons only narrowly without the gaps of over 5 eV, but those between two metals on one substrate didn't: they were 0.44 eV off against 0.38, though 70% of those measured at 0.2 eV or more had the right sign. The works were compared with those of 62 pairs, mostly from liquid drops on ceramics or glass and then raised by 28% (the median by which the solid metals' calculated surface energies exceed their liquids' measured surface tensions), and were 0.76 J/m² too high on average, most of all on nitrides, SiC and diamond, and their differences were worse than predicting none (1.04 against 0.54 J/m²). The dipole is unchecked. Where two metals' barriers were calculated to differ by 0.65 eV or more, the measured difference was typically a third of that, so a ranking of metals is the calculation's, and may not hold in real contacts. The 25 electron barriers that were calculated at 0.6 eV or less, with 1.5 eV or more for holes, were 0.5 eV too low on average. About a fifth of the library was added after this comparison: most of its magnets, ordered alloys and semimetals, every crystal of over 24 atoms, and those with Pr, Nd or a noble gas. Eleven electron barriers with those metals, seven of them Cr's, were then 0.77 eV off, or 0.43 without Cr on BN, which was 2.2 eV too low. Three more were stopped unfinished.", "properties": {"electron barrier": {"bar": "missed, with an error in a change of substrate of 0.63 eV, against a bar of 0.40 and 1.31 for predicting no change", "least_change_taken_as_resolved": "0.65 eV"}, "hole barrier": {"bar": "missed, with an error in a change of substrate of 0.80 eV, against a bar of 0.40 and 1.71 for predicting no change", "least_change_taken_as_resolved": "0.8 eV"}}, "failed": {"a barrier's change between two metals on one substrate": "an error of 0.44 eV, against a bar of 0.40 and 0.38 for predicting no change", "work of separation": "an error in a change of 1.04 J/m², against a bar of 0.45 and 0.54 for predicting no change"}}, "known_limit": "Against measurements of liquid metals on crystals with a gap, this method's works of separation did worse than predicting no change. They are those of ideal, clean faces, and can be many times the measured ones, above all on diamond, SiC and nitrides.", "warnings": ["Nothing tests how far the two crystals would react in time, or whether this interface could be grown. Other faces, endings or oxygen contents can give very different values."], "caution": "Some of these results are doubtful; see the notes after them.", "substrate": {"formula": "CdS", "space_group": "P6_3mc", "lattice_lengths_A": [4.149, 4.149, 6.761], "face": "(10-10)", "cells_in_the_ending": 1, "outer_planes_before_relaxing": "CdS, CdS at 1.2 Å", "on_the_relaxed_bare_face": "each element's outermost atom lies at a depth of 0.0 Å for S and 0.8 Å for Cd", "hse06_gap_eV": 2.19, "r2scan_rvv10_gap_without_spin_orbit_coupling_eV": 1.59, "spin_orbit_coupling_included": true, "bare_ionisation_energy_eV": 6.74, "bare_electron_affinity_eV": 4.54}, "film": {"formula": "ThGe", "space_group": "Fm-3m", "lattice_lengths_A": [6.074, 6.074, 6.074], "face": "(100)", "cells_in_the_ending": 1, "outer_planes_before_relaxing": "ThGe, ThGe at 3.0 Å", "on_the_relaxed_bare_face": "each element's outermost atom lies at a depth of 0.0 Å for Ge and 0.1 Å for Th", "note": "The lattice lengths are the unstrained crystal's, and the bare levels the strained film's.", "bare_work_function_eV": 3.88}, "fit": "3 cells of ThGe(100) on 2 of CdS(10-10), with [011] along [1-210], in 56.1 Å² and 72 atoms; the film is strained by +4.9% and −3.4% in the plane and +0.2% along its normal", "values": {"electron_barrier_eV": 0.16, "hole_barrier_eV": 2.03, "work_of_separation_J_per_m2": 1.08, "shortest_distance_across_A": 2.65, "interface_dipole_eV": -0.83}, "standard_errors": {"electron_barrier_eV": 0.2, "hole_barrier_eV": 0.2, "interface_dipole_eV": 0.2}, "definitions": {"electron_barrier_eV": "The substrate's conduction edge less the Fermi level.", "hole_barrier_eV": "The Fermi level less the substrate's valence edge.", "work_of_separation_J_per_m2": "The energy to part the interface into two relaxed slabs, with the film still strained.", "shortest_distance_across_A": "The shortest distance between an atom of the substrate and one of the film.", "interface_dipole_eV": "How far joining raises the film's levels against the substrate's, from where a common vacuum level puts them.", "standard_errors": "Rough allowances for tied endings, a field in a slab, charge in r²SCAN's bands or a semimetal's gap on the k-mesh. They aren't statistical, and leave out the method's own error."}, "search": ["the learned potential PET-MAD, with D3's dispersion, relaxed 32 placings, and has a work of separation of 1.08 J/m² for this one", "CdS ends, before relaxing and in one cell of its face, in CdS, CdS at 1.2 Å", "ThGe ends, before relaxing and in one cell of its face, in ThGe, ThGe at 3.0 Å"], "other_endings": [], "bonding": "shortest distance across 2.65 Å (Ge–Cd, the film's atom first); contacts within 1.17 times their covalent radii and 0.7 Å of both atoms' shortest: Ge–Cd 3.6 per nm² at 2.65–2.70 Å, Th–S 3.6 per nm² at 2.86–2.89 Å, Th–Cd 1.8 per nm² at 3.39 Å", "structure": {"cell_A": [[4.149, 0.0, 0.0], [0.0, 13.522, 0.0], [0.0, 0.0, 44.8]], "symbols": "Cd S Cd S Cd S Cd S Cd S Cd S Cd S Cd S Cd S Cd S Cd S Cd S Cd S Cd S Cd S Cd S Cd S Cd S Cd S Cd S Cd S Cd S Cd S Cd S Th Ge Th Ge Th Ge Th Ge Th Ge Th Ge Th Ge Th Ge Th Ge Th Ge Th Ge Th Ge", "substrate_atoms": 48, "positions_from_the_learned_potential_A": [[2.08, 13.07, 7.64], [2.07, 4.02, 6.89], [0.0, 3.36, 8.13], [0.0, 0.77, 8.28], [0.0, 13.47, 10.7], [0.0, 4.18, 10.6], [2.07, 3.38, 11.82], [2.07, 0.84, 11.82], [2.07, 0.0, 14.22], [2.07, 4.22, 14.22], [0.0, 3.38, 15.42], [0.0, 0.84, 15.42], [4.15, 0.0, 17.81], [4.15, 4.22, 17.81], [2.07, 3.38, 19.01], [2.07, 0.84, 19.01], [2.07, 0.0, 21.41], [2.07, 4.22, 21.41], [4.14, 3.56, 22.7], [0.01, 1.0, 22.47], [0.17, 13.44, 24.67], [3.77, 4.25, 25.2], [1.61, 3.1, 26.3], [2.26, 0.56, 26.02], [2.08, 6.3, 7.64], [2.07, 10.78, 6.89], [0.0, 10.13, 8.13], [0.0, 7.54, 8.28], [0.0, 6.71, 10.7], [0.0, 10.94, 10.6], [2.07, 10.14, 11.82], [2.07, 7.6, 11.82], [2.07, 6.76, 14.22], [2.07, 10.98, 14.22], [0.0, 10.14, 15.42], [0.0, 7.6, 15.42], [4.15, 6.76, 17.81], [4.15, 10.98, 17.81], [2.07, 10.14, 19.01], [2.07, 7.6, 19.01], [2.07, 6.76, 21.41], [2.07, 10.98, 21.41], [0.0, 10.0, 22.47], [0.02, 7.49, 22.68], [0.17, 6.82, 25.16], [4.02, 10.96, 24.8], [1.93, 10.61, 26.2], [2.26, 7.94, 26.17], [1.27, 11.09, 37.73], [3.35, 13.34, 37.91], [3.35, 13.35, 34.79], [1.27, 11.09, 34.79], [1.28, 11.09, 31.76], [3.34, 13.35, 31.69], [3.28, 13.37, 28.65], [1.27, 11.08, 28.74], [1.27, 6.58, 37.73], [3.35, 8.83, 37.91], [3.35, 8.84, 34.79], [1.27, 6.59, 34.79], [1.26, 6.59, 31.82], [3.34, 8.85, 31.74], [3.31, 8.73, 28.73], [1.22, 6.5, 28.83], [1.27, 2.08, 37.73], [3.35, 4.33, 37.91], [3.35, 4.33, 34.79], [1.27, 2.08, 34.79], [1.27, 2.08, 31.81], [3.34, 4.34, 31.82], [3.37, 4.38, 28.89], [1.24, 2.17, 28.81]], "relaxed_positions_A": [[2.08, 13.07, 7.64], [2.07, 4.02, 6.89], [0.0, 3.36, 8.13], [0.0, 0.77, 8.28], [0.0, 13.47, 10.7], [0.0, 4.18, 10.6], [2.07, 3.38, 11.82], [2.07, 0.84, 11.82], [2.07, 0.0, 14.22], [2.07, 4.22, 14.22], [0.0, 3.38, 15.42], [0.0, 0.84, 15.42], [4.15, 0.0, 17.81], [4.15, 4.22, 17.81], [2.07, 3.38, 19.01], [2.07, 0.84, 19.01], [2.07, 0.0, 21.41], [2.07, 4.22, 21.41], [4.14, 3.57, 22.72], [0.01, 1.01, 22.45], [0.16, 13.47, 24.67], [3.74, 4.26, 25.19], [1.57, 3.09, 26.32], [2.24, 0.56, 26.01], [2.08, 6.3, 7.64], [2.07, 10.78, 6.89], [0.0, 10.13, 8.13], [0.0, 7.54, 8.28], [0.0, 6.71, 10.7], [0.0, 10.94, 10.6], [2.07, 10.14, 11.82], [2.07, 7.6, 11.82], [2.07, 6.76, 14.22], [2.07, 10.98, 14.22], [0.0, 10.14, 15.42], [0.0, 7.6, 15.42], [4.15, 6.76, 17.81], [4.15, 10.98, 17.81], [2.07, 10.14, 19.01], [2.07, 7.6, 19.01], [2.07, 6.76, 21.41], [2.07, 10.98, 21.41], [0.0, 9.99, 22.49], [0.02, 7.47, 22.68], [0.18, 6.81, 25.21], [4.0, 11.0, 24.78], [1.9, 10.65, 26.19], [2.26, 8.01, 26.11], [1.28, 11.09, 37.71], [3.36, 13.35, 37.9], [3.35, 13.35, 34.78], [1.28, 11.1, 34.78], [1.29, 11.09, 31.73], [3.35, 13.35, 31.68], [3.3, 13.37, 28.6], [1.28, 11.07, 28.73], [1.28, 6.59, 37.71], [3.36, 8.84, 37.9], [3.35, 8.84, 34.78], [1.28, 6.59, 34.78], [1.29, 6.61, 31.8], [3.35, 8.85, 31.74], [3.32, 8.72, 28.68], [1.21, 6.49, 28.84], [1.28, 2.08, 37.71], [3.36, 4.33, 37.9], [3.35, 4.34, 34.78], [1.28, 2.08, 34.78], [1.29, 2.07, 31.79], [3.35, 4.33, 31.82], [3.38, 4.38, 28.88], [1.22, 2.17, 28.83]], "largest_force_eV_per_A": 0.027}, "notes_on_the_results": {"warnings": ["The Fermi level has reached r²SCAN's own conduction band, whose carriers hold it back, so the barriers are less sure. The edges are read just behind the relaxed atoms."]}, "run_times": ["structure search with the learned potential PET-MAD and D3 (72 atoms): 93 s on 16 vCPUs (AMD EPYC).", "r²SCAN+rVV10 potentials and edges of a bulk crystal in our DFT code (4 atoms): 5 s on 16 vCPUs (Intel Xeon).", "HSE06 band edges of a bulk crystal in our DFT code (4 atoms): 23 s on 16 vCPUs (Intel Xeon).", "r²SCAN+rVV10 relaxation of a slab in our DFT code, 3 runs (24 to 72 atoms): 31 to 217 s each on 16 vCPUs (AMD EPYC, Intel Xeon).", "r²SCAN+rVV10 single point of a slab in our DFT code, 3 runs (24 to 72 atoms): 42 to 268 s each on 16 vCPUs (Intel Xeon)."]}